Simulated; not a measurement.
{"material": "amorphous Si₈₁Ta₁₂Ti₇ oxide", "family": "silicate, aluminate and oxynitride glasses", "design": {"Al": 0, "Mg": 0, "Sr": 0, "La": 0, "Y": 0, "Sc": 0, "Ta": 12, "Ti": 7, "nitrogen": 0}, "nominal_atomic_percent": {"Si": 26.47, "Ta": 3.92, "Ti": 2.29, "O": 67.32}, "method": "One small cell of this glass, which a learned potential quenched from the melt. r²SCAN in the DFT code relaxed the atoms without spin, in a cell whose volume the potential had set, and HSE06 was run on the result. A gap lies between a cell's highest filled and lowest empty levels at Γ, so tail and defect states count. The formation energy is from the elements' crystals and O₂ and N₂ molecules, with no correction. The quench is many orders of magnitude faster than any real melt's, and the glass has no hydrogen or pores, so a deposited film may be denser or lighter. This composition may crystallise or unmix when it is really melted.", "check_against_measurements": "None of these values has been checked against measurements.", "atoms_in_the_cell": {"O": 53, "Si": 22, "Ta": 2, "Ti": 2}, "shows_crystalline_order": false, "formation_energy_ev_per_atom": -2.952, "r2scan_gap_ev": 3.74, "hse06_gap_ev": 5.043, "relaxation": {"converged": true, "steps": 12, "energy_change_ev": -0.098, "largest_force_left_ev_per_angstrom": 0.054}, "structure_from_the_learned_potential": {"cubic_cell_side_angstrom": 10.737, "positions_angstrom": {"O": [[7.657, 8.481, 8.281], [5.991, 2.257, 6.871], [1.28, 0.12, 7.137], [4.958, 8.996, 4.394], [3.206, 6.639, 0.238], [1.341, 7.099, 9.274], [8.423, 6.714, 9.99], [2.132, 4.497, 9.601], [2.126, 1.777, 9.769], [1.689, 9.848, 4.788], [7.463, 6.517, 4.517], [6.253, 10.088, 6.459], [0.764, 10.535, 0.229], [5.025, 4.805, 6.688], [10.341, 1.094, 8.976], [8.042, 3.545, 4.068], [10.383, 5.678, 0.518], [6.665, 2.28, 2.216], [1.225, 4.78, 2.301], [3.718, 9.877, 6.523], [1.809, 8.245, 6.872], [3.168, 6.466, 2.811], [1.814, 5.525, 4.799], [4.64, 1.475, 3.606], [10.233, 8.435, 7.975], [6.066, 10.37, 2.451], [3.667, 2.66, 5.666], [3.622, 6.263, 8.374], [8.86, 2.154, 6.41], [1.103, 2.838, 7.648], [3.789, 3.022, 8.197], [1.594, 8.313, 1.573], [9.932, 8.441, 0.799], [3.344, 3.817, 3.399], [10.576, 1.033, 4.991], [4.072, 8.725, 1.83], [5.122, 7.555, 6.593], [10.36, 2.844, 2.999], [7.135, 0.975, 4.463], [9.988, 6.344, 4.972], [0.252, 10.315, 2.703], [8.765, 10.645, 7.224], [8.522, 6.674, 2.006], [2.073, 1.479, 3.729], [8.693, 8.451, 5.829], [6.266, 7.707, 2.525], [0.132, 2.497, 0.353], [0.579, 5.994, 7.123], [6.518, 5.033, 2.563], [8.322, 6.232, 7.141], [8.551, 3.896, 1.418], [6.199, 6.242, 8.614], [10.646, 3.918, 5.556]], "Si": [[2.574, 6.075, 9.59], [0.424, 9.395, 1.34], [0.941, 0.318, 3.994], [2.998, 7.527, 1.592], [2.121, 9.73, 6.345], [8.589, 6.838, 5.62], [6.122, 1.083, 3.16], [7.431, 3.676, 2.567], [9.332, 6.913, 0.611], [3.391, 2.359, 4.099], [5.324, 8.961, 2.822], [8.863, 9.047, 7.345], [7.202, 6.479, 2.909], [4.98, 6.219, 7.531], [2.271, 3.072, 8.777], [5.034, 9.081, 6.01], [2.402, 5.143, 3.331], [7.683, 6.871, 8.552], [0.658, 1.217, 10.212], [4.636, 3.219, 6.84], [0.431, 5.429, 5.618], [0.782, 7.454, 7.808]], "Ta": [[7.287, 0.975, 6.327], [10.469, 3.94, 1.431]], "Ti": [[10.711, 1.41, 7.223], [9.613, 2.754, 4.663]]}}, "structure_relaxed_by_dft": {"cubic_cell_side_angstrom": 10.737, "positions_angstrom": {"O": [[7.65, 8.469, 8.271], [5.969, 2.272, 6.856], [1.251, 0.162, 7.106], [4.99, 8.976, 4.42], [3.184, 6.661, 0.243], [1.317, 7.098, 9.254], [8.46, 6.714, 9.959], [2.098, 4.513, 9.608], [2.126, 1.799, 9.812], [1.667, 9.864, 4.773], [7.427, 6.497, 4.492], [6.239, 10.105, 6.489], [0.82, 10.467, 0.178], [5.018, 4.819, 6.705], [10.361, 1.105, 9.014], [8.049, 3.491, 4.063], [10.368, 5.692, 0.566], [6.654, 2.25, 2.226], [1.454, 4.677, 2.043], [3.711, 9.94, 6.485], [1.843, 8.299, 6.896], [3.195, 6.457, 2.823], [1.701, 5.404, 4.64], [4.681, 1.448, 3.717], [10.207, 8.403, 7.898], [6.055, 10.349, 2.46], [3.615, 2.693, 5.703], [3.624, 6.257, 8.402], [8.852, 2.138, 6.471], [1.116, 2.819, 7.686], [3.792, 3.055, 8.232], [1.564, 8.267, 1.613], [9.917, 8.455, 0.803], [3.447, 3.809, 3.408], [10.567, 1.082, 4.912], [4.028, 8.745, 1.874], [5.1, 7.587, 6.644], [10.468, 3.128, 3.125], [7.173, 0.934, 4.47], [9.952, 6.348, 4.929], [0.279, 10.357, 2.656], [8.753, 10.628, 7.2], [8.475, 6.68, 1.978], [2.105, 1.491, 3.72], [8.629, 8.446, 5.793], [6.207, 7.665, 2.498], [0.1, 2.376, 0.467], [0.658, 6.033, 7.042], [6.525, 4.989, 2.546], [8.319, 6.238, 7.117], [8.607, 3.838, 1.468], [6.211, 6.236, 8.624], [10.542, 3.949, 5.708]], "Si": [[2.554, 6.093, 9.6], [0.434, 9.378, 1.33], [0.951, 0.344, 3.967], [2.991, 7.521, 1.613], [2.112, 9.776, 6.328], [8.554, 6.835, 5.59], [6.133, 1.056, 3.177], [7.439, 3.641, 2.564], [9.318, 6.924, 0.61], [3.417, 2.36, 4.126], [5.31, 8.943, 2.838], [8.823, 9.028, 7.304], [7.164, 6.451, 2.886], [4.984, 6.23, 7.554], [2.28, 3.082, 8.812], [5.027, 9.106, 6.034], [2.449, 5.078, 3.234], [7.693, 6.867, 8.54], [0.681, 1.191, 10.25], [4.617, 3.234, 6.856], [0.392, 5.438, 5.57], [0.789, 7.471, 7.775]], "Ta": [[7.28, 0.991, 6.329], [10.529, 3.945, 1.421]], "Ti": [[10.688, 1.44, 7.274], [9.629, 2.796, 4.696]]}}, "run_times": ["a learned potential's quench at 7 K/ps in LAMMPS, 4 melts to a run, 4 runs (401 atoms): 3,520 to 3,605 s each on 4 vCPUs (AMD EPYC).", "a learned potential's quench of 6 small cells in LAMMPS (80 atoms): 191 s on 4 vCPUs (AMD EPYC).", "r²SCAN relaxation, 6 runs (79 to 80 atoms): 71 to 114 s each on 16 vCPUs (Intel Xeon).", "r²SCAN single point, 6 runs (79 to 80 atoms): 8 to 13 s each on 16 vCPUs (Intel Xeon).", "HSE06 single point, 6 runs (79 to 80 atoms): 19 to 44 s each on 16 vCPUs (Intel Xeon)."]}